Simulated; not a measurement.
{"material": "Fm-3m PbSe(110) on Ia-3 Dy₂O₃(110)", "family": "junctions of semiconductors and insulators", "design": {"substrate": "Dy2O3", "film": "PbSe", "fit": 1}, "method": "One abrupt interface between two stoichiometric slabs in vacuum, at 0 K, with the film strained to the substrate. Indices are on the axes of each space group's standard setting. Each crystal was relaxed beforehand in r²SCAN+rVV10 in VASP. The learned potential PET-MAD ranked its faces and endings, and with D3 chose the arrangement, and but for magnetic metals and some other magnets set the film's thinning and inner displacements and each slab's far face, which DFT holds as they are. r²SCAN+rVV10 in our DFT code (PAW, 480 eV, dipole correction) relaxed up to 6 Å on each side of the interface, and the same atoms of each slab alone, for up to three pairs of endings. The values are those of the pair with the highest work of separation less the cost of its two cuts, which is the potential's less what the bare slabs gain in DFT. Band edges are those of the unstrained bulk crystals in HSE06, plus any spin–orbit shift, lined up by the atoms' potentials in each slab's middle, and followed to the interface along any field there. The spin–orbit shifts of PbSe are HSE06's own, on that build. They're how far the whole zone's edges move, against the mean potential, when the coupling is turned on. The spin–orbit shifts of Dy₂O₃ are from r²SCAN in VASP.", "check_against_measurements": {"summary": "The valence offsets were compared with published measurements on 103 pairs, whatever face was measured, and the conduction offsets on 40, many of them derived from measured gaps. They were 0.91 and 0.93 eV off (root mean square). Half of the valence offsets were within 0.38 eV, but 19 missed by over 1 eV, and the worst by 3.9 eV. Sorted afterwards, those with a face that is said to be made neutral by a partly filled plane, or with a warning of a field, did no better than predicting no change, and those with a gap of over 6 eV were about 1.2 eV off. The work and the dipole are unchecked. About a fifth of the library was added after this comparison: most of its magnets, ordered alloys and semimetals, every crystal of over 24 atoms, and those with Pr, Nd or a noble gas.", "properties": {"valence offset": {"bar": "missed, with a mean error in a change of 0.92 eV, against a bar of 0.35 and 1.76 for predicting no change", "least_change_taken_as_resolved": "0.95 eV"}, "conduction offset": {"bar": "missed, with a mean error in a change of 0.70 eV, against a bar of 0.35 and 1.42 for predicting no change", "least_change_taken_as_resolved": "0.95 eV"}}}, "known_limit": "Where our DFT code holds a lanthanide's 4f shell in the core, it uses pslibrary's PAW files with an added f projector. That projector was set by agreement with VASP, so a repeat in VASP isn't wholly independent. Our DFT code often warns that a k-mesh, which is shifted off Γ, lacks the crystal's symmetry. For 107 bulk crystals with that warning, the HSE06 gaps were within 0.1 eV of VASP's. Its effect on the slabs is untested.", "warnings": ["The 4f electrons of Dy are held in the core, as for a trivalent atom, by pslibrary's PAW files with an added f projector that was set by agreement with VASP.", "Only those faces of Dy₂O₃ that have small cells were tried, so it may have one of lower energy.", "Nothing tests how far the two crystals would react in time, or whether this interface could be grown. Other faces, endings or oxygen contents can give very different values."], "caution": "Some of these results are doubtful; see the notes after them.", "substrate": {"formula": "Dy2O3", "space_group": "Ia-3", "lattice_lengths_A": null, "face": "(110)", "cells_in_the_ending": 1, "outer_planes_before_relaxing": "Dy₃O₃, DyO₃ at 0.4 Å, DyO₃ at 1.9 Å, Dy₃O₂ at 2.2 Å", "on_the_relaxed_bare_face": "each element's outermost atom lies at a depth of 0.0 Å for O and 0.0 Å for Dy", "hse06_gap_eV": 5.49, "r2scan_rvv10_gap_without_spin_orbit_coupling_eV": 4.43, "spin_orbit_coupling_included": true, "bare_ionisation_energy_eV": 5.86, "bare_electron_affinity_eV": 0.37}, "film": {"formula": "PbSe", "space_group": "Fm-3m", "lattice_lengths_A": [6.145, 6.145, 6.145], "face": "(110)", "cells_in_the_ending": 1, "outer_planes_before_relaxing": "PbSe, PbSe at 2.2 Å", "on_the_relaxed_bare_face": "each element's outermost atom lies at a depth of 0.0 Å for Se and 0.0 Å for Pb", "note": "The lattice lengths are the unstrained crystal's, and the bare levels the strained film's.", "hse06_gap_eV": 0.15, "r2scan_rvv10_gap_without_spin_orbit_coupling_eV": 0.57, "spin_orbit_coupling_included": true, "bare_ionisation_energy_eV": 4.64, "bare_electron_affinity_eV": 4.48}, "fit": null, "values": {"valence_offset_eV": 2.37, "conduction_offset_eV": -2.97, "work_of_separation_J_per_m2": 0.79, "shortest_distance_across_A": 2.25, "interface_dipole_eV": 1.15, "alignment": "straddling (type I), with the lower conduction edge in PbSe and the higher valence edge in PbSe"}, "standard_errors": {"work_of_separation_J_per_m2": 0.02, "valence_offset_eV": 0.2, "conduction_offset_eV": 0.2, "interface_dipole_eV": 0.1}, "definitions": {"valence_offset_eV": "The film's valence edge less the substrate's.", "conduction_offset_eV": "The film's conduction edge less the substrate's.", "work_of_separation_J_per_m2": "The energy to part the interface into two relaxed slabs, with the film still strained.", "shortest_distance_across_A": "The shortest distance between an atom of the substrate and one of the film.", "interface_dipole_eV": "How far joining raises the film's levels against the substrate's, from where a common vacuum level puts them.", "standard_errors": "Rough allowances for tied endings, a field in a slab, charge in r²SCAN's bands or a semimetal's gap on the k-mesh. They aren't statistical, and leave out the method's own error."}, "search": ["the learned potential PET-MAD, with D3's dispersion, relaxed 32 placings of 2 pairs of endings, and has a work of separation of 0.79 J/m² for this one", "Dy₂O₃ ends, before relaxing and in one cell of its face, in Dy₃O₃, DyO₃ at 0.4 Å, DyO₃ at 1.9 Å, Dy₃O₂ at 2.2 Å", "PbSe ends, before relaxing and in one cell of its face, in PbSe, PbSe at 2.2 Å", "the potential has no spin, and was given Y in place of Dy"], "other_endings": ["in the same DFT with Dy₂O₃ ending in DyO₃, Dy₃O₂ at 0.4 Å, O at 0.6 Å, Dy₃O₃ at 2.1 Å, which ranks 0.05 J/m² behind: valence offset +2.77 eV, conduction offset −2.57 eV, dipole +1.35 eV and work of separation 0.74 J/m², with a bare ionisation energy of 6.06 eV for Dy₂O₃ and Pb–O nearest across (its joined cell's furthest atom, of Pb, moved 2.27 Å; less sure, for a rearranged joined cell)", "another pair of endings ties with the first, in this ranking or in the potential's alone, so its values could have come first"], "bonding": "shortest distance across 2.25 Å (Pb–O, the film's atom first); contacts within 1.17 times their covalent radii and 0.7 Å of both atoms' shortest: Pb–O 2.5 per nm² at 2.25–2.36 Å, Se–Dy 5.1 per nm² at 3.01–3.41 Å, Pb–Dy 3.8 per nm² at 3.35–3.77 Å", "structure": {"cell_A": [[6.102, 8.63, 0.0], [-12.205, 8.63, 0.0], [0.0, 0.0, 56.0]], "symbols": "O Dy O O Dy Dy O O Dy O Dy O O O Dy Dy O O O Dy O Dy O O Dy Dy O O Dy O Dy O O O Dy Dy O O O Dy O Dy O O Dy Dy O O Dy O Dy O O O Dy Dy O O O Dy O Dy O O Dy Dy O O Dy O Dy O O O Dy Dy O O O Dy O Dy O O Dy Dy O O Dy O Dy O O O Dy Dy O O O Dy O Dy O O Dy Dy O O Dy O Dy O O O Dy Dy O O O Dy O Dy O O Dy Dy O O Dy O Dy O O O Dy Dy O O O Dy O Dy O O Dy Dy O O Dy O Dy O O O Dy Dy O O O Dy O Dy O O Dy Dy O O Dy O Dy O O O Dy Dy O O O Dy O Dy O O Dy Dy O O Dy O Dy O O O Dy Dy O O O Dy Pb Se Pb Se Pb Se Pb Se Pb Se Pb Se Pb Se Pb Se Pb Se Pb Se Pb Se Pb Se Pb Se Pb Se Pb Se Pb Se Pb Se Pb Se Pb Se Pb Se Pb Se Pb Se Pb Se Pb Se Pb Se Pb Se Pb Se Pb Se Pb Se Pb Se Pb Se Pb Se Pb Se Pb Se Pb Se Pb Se Pb Se Pb Se Pb Se Pb Se Pb Se Pb Se Pb Se Pb Se Pb Se Pb Se Pb Se Pb Se Pb Se Pb Se Pb Se Pb Se Pb Se Pb Se Pb Se Pb Se Pb Se Pb Se Pb Se Pb Se Pb Se Pb Se Pb Se Pb Se Pb Se Pb Se", "substrate_atoms": 200, "positions_from_the_learned_potential_A": [[0.85, 4.25, 7.26], [-7.9, 8.84, 7.45], [-8.38, 10.96, 7.32], [-5.56, 14.55, 7.48], [1.54, 2.22, 7.63], [4.6, 6.52, 7.65], [2.44, 6.97, 7.52], [-3.71, 10.58, 7.83], [-1.24, 4.16, 7.8], [-9.94, 8.65, 7.87], [1.72, 5.34, 8.97], [5.24, 7.82, 9.21], [-6.96, 9.44, 9.27], [-8.17, 13.85, 9.25], [-7.8, 11.62, 9.36], [-1.71, 7.25, 9.28], [-5.61, 12.01, 9.5], [2.08, 3.1, 9.54], [-0.47, 5.39, 9.51], [-4.74, 9.89, 9.61], [-0.73, 8.53, 10.92], [4.37, 6.62, 11.04], [2.05, 6.43, 11.0], [-0.46, 2.31, 11.18], [-1.51, 4.32, 11.26], [-7.63, 8.63, 11.27], [-5.63, 14.96, 11.32], [-8.16, 10.84, 11.49], [-10.47, 10.65, 11.49], [-5.36, 8.7, 11.58], [-1.33, 7.41, 12.88], [-5.63, 11.86, 12.96], [-8.16, 14.2, 12.97], [-0.47, 5.25, 13.05], [1.72, 5.67, 13.13], [-4.38, 9.99, 13.13], [2.05, 3.46, 13.2], [0.85, 7.83, 13.28], [-11.35, 9.44, 13.29], [-7.82, 12.01, 13.37], [3.9, 8.62, 14.67], [-4.77, 13.08, 14.75], [-2.32, 6.71, 14.76], [-8.43, 10.47, 14.91], [4.58, 6.47, 14.99], [1.53, 2.16, 14.99], [-0.73, 2.48, 15.08], [2.32, 6.24, 15.22], [1.72, 8.49, 15.23], [-6.95, 12.95, 15.31], [-4.38, 9.57, 16.62], [2.2, 3.51, 16.7], [-0.85, 5.11, 16.71], [-11.21, 9.49, 16.79], [-1.72, 7.27, 16.86], [-7.82, 11.59, 16.86], [0.47, 7.7, 16.94], [5.11, 7.37, 17.02], [-6.58, 9.72, 17.03], [1.33, 5.53, 17.1], [-6.83, 12.86, 18.41], [1.33, 2.3, 18.49], [-4.05, 10.74, 18.5], [2.58, 6.61, 18.64], [-7.63, 8.63, 18.73], [-1.53, 4.32, 18.73], [-8.68, 10.65, 18.82], [-2.05, 6.52, 18.96], [-7.43, 14.96, 18.97], [0.73, 4.4, 19.05], [-7.43, 11.73, 20.35], [0.46, 7.55, 20.45], [-11.22, 9.9, 20.47], [-6.56, 9.57, 20.5], [-4.37, 9.99, 20.6], [1.72, 5.67, 20.59], [5.12, 7.77, 20.65], [-5.23, 12.17, 20.78], [-8.31, 13.73, 20.72], [-1.73, 7.67, 20.84], [0.84, 4.34, 22.18], [-7.79, 8.76, 22.22], [-8.46, 11.0, 22.2], [-5.29, 14.83, 22.39], [1.51, 2.19, 22.51], [-7.61, 15.03, 22.48], [2.36, 6.78, 22.53], [-3.79, 10.59, 22.73], [-1.34, 4.14, 22.76], [-9.97, 8.68, 22.83], [1.83, 5.24, 24.05], [5.31, 7.87, 23.9], [-6.76, 9.52, 23.98], [-8.16, 13.64, 24.09], [-7.89, 11.51, 24.27], [-1.75, 7.18, 24.29], [-5.63, 12.08, 24.38], [2.06, 3.09, 24.47], [-0.38, 5.4, 24.5], [-4.79, 9.91, 24.51], [-2.2, 12.88, 7.26], [1.26, 8.84, 7.45], [0.77, 10.96, 7.32], [-2.51, 5.92, 7.48], [-1.51, 10.85, 7.63], [-4.55, 6.52, 7.65], [-6.71, 6.97, 7.52], [-0.66, 1.95, 7.83], [-4.29, 12.79, 7.8], [-0.79, 8.65, 7.87], [-7.43, 5.34, 8.97], [-3.91, 7.82, 9.21], [2.19, 9.44, 9.27], [-5.12, 5.22, 9.25], [1.35, 11.62, 9.36], [-4.76, 15.88, 9.28], [-2.56, 3.38, 9.5], [-0.97, 11.73, 9.54], [-3.52, 14.02, 9.51], [-1.69, 1.25, 9.61], [-9.89, 8.53, 10.92], [-4.78, 6.62, 11.04], [-7.1, 6.43, 11.0], [-3.51, 10.94, 11.18], [-4.56, 12.95, 11.26], [1.52, 8.63, 11.27], [-2.58, 6.33, 11.32], [1.0, 10.84, 11.49], [-1.32, 10.65, 11.49], [3.79, 8.7, 11.58], [-10.48, 7.41, 12.88], [-2.58, 3.23, 12.96], [-5.11, 5.57, 12.97], [-3.53, 13.88, 13.05], [-7.43, 5.67, 13.13], [-1.33, 1.36, 13.13], [-1.0, 12.09, 13.2], [-8.3, 7.83, 13.28], [-2.2, 9.44, 13.29], [-4.77, 3.38, 13.37], [-5.25, 8.62, 14.67], [-1.72, 4.45, 14.75], [-5.38, 15.34, 14.76], [0.73, 10.47, 14.91], [-4.58, 6.47, 14.99], [-1.53, 10.79, 14.99], [-3.78, 11.11, 15.08], [-6.83, 6.24, 15.22], [-7.43, 8.49, 15.23], [-3.9, 4.32, 15.31], [-1.33, 0.94, 16.62], [-0.85, 12.14, 16.7], [-3.9, 13.74, 16.71], [-2.05, 9.49, 16.79], [-4.77, 15.9, 16.86], [1.33, 11.59, 16.86], [-8.68, 7.7, 16.94], [-4.05, 7.37, 17.02], [2.58, 9.72, 17.03], [-1.72, 14.16, 17.1], [-3.78, 4.23, 18.41], [-1.72, 10.93, 18.49], [-1.0, 2.11, 18.5], [-6.58, 6.61, 18.64], [1.53, 8.63, 18.73], [-4.58, 12.95, 18.73], [0.47, 10.65, 18.82], [-5.11, 15.15, 18.96], [-4.38, 6.33, 18.97], [-2.32, 13.03, 19.05], [-4.39, 3.12, 20.36], [-8.68, 7.54, 20.43], [-2.05, 9.86, 20.47], [2.58, 9.56, 20.52], [-1.34, 1.34, 20.6], [-7.42, 5.66, 20.62], [-4.03, 7.78, 20.69], [-2.19, 3.53, 20.79], [-5.24, 5.16, 20.77], [-10.88, 7.71, 20.8], [-2.17, 12.92, 22.23], [1.36, 8.75, 22.25], [0.73, 10.98, 22.2], [-2.34, 6.15, 22.48], [-1.5, 10.74, 22.53], [-4.64, 6.55, 22.57], [-6.89, 6.76, 22.61], [-0.77, 1.92, 22.75], [-4.36, 12.85, 22.71], [-0.84, 8.56, 22.91], [-1.27, 13.72, 24.13], [-3.79, 7.96, 24.27], [2.25, 9.51, 24.12], [-5.15, 5.03, 23.95], [1.32, 11.6, 24.27], [-4.83, 16.06, 24.22], [-2.41, 3.27, 24.63], [-0.89, 11.58, 24.43], [-3.51, 14.25, 24.61], [4.32, 9.65, 24.5], [1.2, 10.2, 48.69], [-5.91, 4.43, 48.74], [-3.88, 5.16, 46.8], [-2.86, 2.28, 46.76], [1.2, 10.19, 44.34], [-5.93, 4.45, 44.35], [-3.89, 5.16, 42.26], [-2.87, 2.28, 42.26], [1.2, 10.19, 40.08], [-5.92, 4.44, 40.08], [-3.89, 5.16, 37.89], [-2.87, 2.28, 37.89], [1.2, 10.19, 35.7], [-5.92, 4.44, 35.7], [-3.89, 5.16, 33.51], [-2.87, 2.28, 33.51], [1.33, 10.18, 31.33], [-5.95, 4.44, 31.39], [-3.97, 5.03, 29.12], [-2.94, 2.19, 28.92], [1.18, 9.91, 27.17], [-5.96, 4.51, 27.09], [-4.9, 14.52, 48.69], [-12.02, 8.74, 48.74], [-9.99, 9.47, 46.8], [-8.97, 6.59, 46.76], [-4.9, 14.5, 44.34], [-12.03, 8.77, 44.35], [-9.99, 9.47, 42.26], [-8.97, 6.6, 42.26], [-4.9, 14.51, 40.08], [-12.02, 8.75, 40.08], [-9.99, 9.47, 37.89], [-8.97, 6.6, 37.89], [-4.9, 14.51, 35.7], [-12.02, 8.75, 35.7], [-9.99, 9.47, 33.51], [-8.97, 6.6, 33.51], [-4.96, 14.52, 31.37], [-12.05, 8.75, 31.3], [-10.1, 9.48, 28.86], [-8.9, 6.66, 28.98], [-5.19, 13.5, 26.07], [-11.95, 8.91, 26.7], [-0.83, 3.01, 48.69], [-1.84, 5.87, 48.74], [0.18, 6.59, 46.8], [1.2, 3.72, 46.76], [-0.83, 2.99, 44.34], [-1.86, 5.89, 44.35], [0.18, 6.6, 42.26], [1.2, 3.72, 42.26], [-0.84, 3.0, 40.08], [-1.85, 5.88, 40.08], [0.18, 6.6, 37.89], [1.2, 3.72, 37.89], [-0.84, 3.0, 35.7], [-1.85, 5.88, 35.7], [0.18, 6.6, 33.51], [1.2, 3.72, 33.51], [-0.79, 2.99, 31.39], [-1.83, 5.88, 31.39], [0.26, 6.57, 29.16], [1.19, 3.73, 29.16], [-0.8, 3.85, 26.16], [-2.01, 6.07, 27.2], [-6.94, 7.33, 48.69], [-7.95, 10.18, 48.74], [-5.92, 10.91, 46.8], [-4.9, 8.03, 46.76], [-6.93, 7.31, 44.34], [-7.96, 10.21, 44.35], [-5.92, 10.91, 42.26], [-4.9, 8.04, 42.26], [-6.94, 7.32, 40.08], [-7.96, 10.19, 40.08], [-5.92, 10.91, 37.89], [-4.9, 8.04, 37.89], [-6.94, 7.32, 35.7], [-7.96, 10.19, 35.7], [-5.92, 10.91, 33.51], [-4.9, 8.04, 33.51], [-7.08, 7.33, 31.33], [-7.98, 10.19, 31.36], [-5.95, 10.96, 29.2], [-4.96, 8.01, 29.11], [-6.93, 7.34, 27.11], [-7.85, 10.31, 27.07], [-8.97, 13.08, 48.69], [2.22, 7.31, 48.74], [4.25, 8.03, 46.8], [-6.93, 13.78, 46.76], [-8.97, 13.06, 44.34], [2.21, 7.33, 44.35], [4.25, 8.04, 42.26], [-6.94, 13.79, 42.26], [-8.97, 13.07, 40.08], [2.22, 7.32, 40.08], [4.25, 8.04, 37.89], [-6.94, 13.79, 37.89], [-8.97, 13.07, 35.7], [2.22, 7.32, 35.7], [4.25, 8.04, 33.51], [-6.94, 13.79, 33.51], [-8.97, 13.09, 31.3], [2.26, 7.34, 31.34], [4.43, 8.06, 28.72], [-6.95, 13.78, 29.15], [-9.0, 13.03, 27.31], [2.14, 7.24, 26.83], [-2.87, 8.77, 48.69], [-3.88, 11.62, 48.74], [-1.85, 12.35, 46.8], [-0.83, 9.47, 46.76], [-2.87, 8.75, 44.34], [-3.89, 11.65, 44.35], [-1.85, 12.35, 42.26], [-0.84, 9.47, 42.26], [-2.87, 8.75, 40.08], [-3.89, 11.63, 40.08], [-1.85, 12.35, 37.89], [-0.84, 9.47, 37.89], [-2.87, 8.75, 35.7], [-3.89, 11.63, 35.7], [-1.85, 12.35, 33.51], [-0.84, 9.47, 33.51], [-2.87, 8.75, 31.53], [-3.88, 11.63, 31.43], [-1.8, 12.47, 29.1], [-0.8, 9.48, 29.2], [-2.86, 8.74, 27.38], [-3.79, 11.43, 27.05]], "relaxed_positions_A": [[0.85, 4.25, 7.26], [-7.9, 8.84, 7.45], [-8.38, 10.96, 7.32], [-5.56, 14.55, 7.48], [1.54, 2.22, 7.63], [4.6, 6.52, 7.65], [2.44, 6.97, 7.52], [-3.71, 10.58, 7.83], [-1.24, 4.16, 7.8], [-9.94, 8.65, 7.87], [1.72, 5.34, 8.97], [5.24, 7.82, 9.21], [-6.96, 9.44, 9.27], [-8.17, 13.85, 9.25], [-7.8, 11.62, 9.36], [-1.71, 7.25, 9.28], [-5.61, 12.01, 9.5], [2.08, 3.1, 9.54], [-0.47, 5.39, 9.51], [-4.74, 9.89, 9.61], [-0.73, 8.53, 10.92], [4.37, 6.62, 11.04], [2.05, 6.43, 11.0], [-0.46, 2.31, 11.18], [-1.51, 4.32, 11.26], [-7.63, 8.63, 11.27], [-5.63, 14.96, 11.32], [-8.16, 10.84, 11.49], [-10.47, 10.65, 11.49], [-5.36, 8.7, 11.58], [-1.33, 7.41, 12.88], [-5.63, 11.86, 12.96], [-8.16, 14.2, 12.97], [-0.47, 5.25, 13.05], [1.72, 5.67, 13.13], [-4.38, 9.99, 13.13], [2.05, 3.46, 13.2], [0.85, 7.83, 13.28], [-11.35, 9.44, 13.29], [-7.82, 12.01, 13.37], [3.9, 8.62, 14.67], [-4.77, 13.08, 14.75], [-2.32, 6.71, 14.76], [-8.43, 10.47, 14.91], [4.58, 6.47, 14.99], [1.53, 2.16, 14.99], [-0.73, 2.48, 15.08], [2.32, 6.24, 15.22], [1.72, 8.49, 15.23], [-6.95, 12.95, 15.31], [-4.38, 9.57, 16.62], [2.2, 3.51, 16.7], [-0.85, 5.11, 16.71], [-11.21, 9.49, 16.79], [-1.72, 7.27, 16.86], [-7.82, 11.59, 16.86], [0.47, 7.7, 16.94], [5.11, 7.37, 17.02], [-6.58, 9.72, 17.03], [1.33, 5.53, 17.1], [-6.83, 12.86, 18.41], [1.33, 2.3, 18.49], [-4.05, 10.74, 18.5], [2.58, 6.61, 18.64], [-7.63, 8.63, 18.73], [-1.53, 4.32, 18.73], [-8.68, 10.65, 18.82], [-2.05, 6.52, 18.96], [-7.43, 14.96, 18.97], [0.73, 4.4, 19.05], [-7.43, 11.73, 20.34], [0.46, 7.55, 20.44], [-11.22, 9.9, 20.45], [-6.56, 9.56, 20.49], [-4.37, 9.99, 20.6], [1.73, 5.68, 20.58], [5.12, 7.77, 20.63], [-5.23, 12.18, 20.77], [-8.31, 13.73, 20.71], [-1.73, 7.68, 20.84], [0.86, 4.34, 22.17], [-7.79, 8.76, 22.2], [-8.46, 11.0, 22.18], [-5.29, 14.83, 22.38], [1.51, 2.19, 22.49], [-7.61, 15.03, 22.47], [2.36, 6.78, 22.51], [-3.78, 10.6, 22.71], [-1.33, 4.15, 22.75], [-9.98, 8.69, 22.82], [1.83, 5.25, 24.03], [5.33, 7.92, 23.82], [-6.74, 9.51, 23.94], [-8.15, 13.65, 24.07], [-7.89, 11.5, 24.25], [-1.75, 7.19, 24.26], [-5.64, 12.07, 24.34], [2.07, 3.1, 24.44], [-0.38, 5.42, 24.46], [-4.78, 9.91, 24.5], [-2.2, 12.88, 7.26], [1.26, 8.84, 7.45], [0.77, 10.96, 7.32], [-2.51, 5.92, 7.48], [-1.51, 10.85, 7.63], [-4.55, 6.52, 7.65], [-6.71, 6.97, 7.52], [-0.66, 1.95, 7.83], [-4.29, 12.79, 7.8], [-0.79, 8.65, 7.87], [-7.43, 5.34, 8.97], [-3.91, 7.82, 9.21], [2.19, 9.44, 9.27], [-5.12, 5.22, 9.25], [1.35, 11.62, 9.36], [-4.76, 15.88, 9.28], [-2.56, 3.38, 9.5], [-0.97, 11.73, 9.54], [-3.52, 14.02, 9.51], [-1.69, 1.25, 9.61], [-9.89, 8.53, 10.92], [-4.78, 6.62, 11.04], [-7.1, 6.43, 11.0], [-3.51, 10.94, 11.18], [-4.56, 12.95, 11.26], [1.52, 8.63, 11.27], [-2.58, 6.33, 11.32], [1.0, 10.84, 11.49], [-1.32, 10.65, 11.49], [3.79, 8.7, 11.58], [-10.48, 7.41, 12.88], [-2.58, 3.23, 12.96], [-5.11, 5.57, 12.97], [-3.53, 13.88, 13.05], [-7.43, 5.67, 13.13], [-1.33, 1.36, 13.13], [-1.0, 12.09, 13.2], [-8.3, 7.83, 13.28], [-2.2, 9.44, 13.29], [-4.77, 3.38, 13.37], [-5.25, 8.62, 14.67], [-1.72, 4.45, 14.75], [-5.38, 15.34, 14.76], [0.73, 10.47, 14.91], [-4.58, 6.47, 14.99], [-1.53, 10.79, 14.99], [-3.78, 11.11, 15.08], [-6.83, 6.24, 15.22], [-7.43, 8.49, 15.23], [-3.9, 4.32, 15.31], [-1.33, 0.94, 16.62], [-0.85, 12.14, 16.7], [-3.9, 13.74, 16.71], [-2.05, 9.49, 16.79], [-4.77, 15.9, 16.86], [1.33, 11.59, 16.86], [-8.68, 7.7, 16.94], [-4.05, 7.37, 17.02], [2.58, 9.72, 17.03], [-1.72, 14.16, 17.1], [-3.78, 4.23, 18.41], [-1.72, 10.93, 18.49], [-1.0, 2.11, 18.5], [-6.58, 6.61, 18.64], [1.53, 8.63, 18.73], [-4.58, 12.95, 18.73], [0.47, 10.65, 18.82], [-5.11, 15.15, 18.96], [-4.38, 6.33, 18.97], [-2.32, 13.03, 19.05], [-4.38, 3.12, 20.36], [-8.68, 7.54, 20.42], [-2.04, 9.86, 20.45], [2.58, 9.57, 20.51], [-1.33, 1.35, 20.6], [-7.41, 5.67, 20.61], [-4.03, 7.79, 20.66], [-2.19, 3.53, 20.78], [-5.24, 5.16, 20.75], [-10.88, 7.71, 20.8], [-2.15, 12.92, 22.23], [1.36, 8.76, 22.24], [0.73, 10.98, 22.2], [-2.34, 6.16, 22.46], [-1.5, 10.74, 22.52], [-4.65, 6.57, 22.55], [-6.89, 6.76, 22.59], [-0.76, 1.94, 22.72], [-4.35, 12.86, 22.71], [-0.83, 8.57, 22.89], [-1.26, 13.72, 24.12], [-3.79, 7.96, 24.21], [2.28, 9.52, 24.08], [-5.15, 5.01, 23.89], [1.32, 11.6, 24.26], [-4.83, 16.07, 24.21], [-2.39, 3.28, 24.58], [-0.89, 11.58, 24.42], [-3.53, 14.24, 24.57], [4.34, 9.67, 24.49], [1.18, 10.21, 48.64], [-5.93, 4.43, 48.69], [-3.9, 5.16, 46.75], [-2.88, 2.28, 46.71], [1.19, 10.19, 44.3], [-5.94, 4.46, 44.3], [-3.9, 5.16, 42.22], [-2.89, 2.29, 42.22], [1.18, 10.2, 40.03], [-5.94, 4.44, 40.03], [-3.9, 5.16, 37.84], [-2.89, 2.29, 37.84], [1.18, 10.2, 35.65], [-5.94, 4.44, 35.65], [-3.9, 5.16, 33.46], [-2.89, 2.29, 33.46], [1.31, 10.17, 31.32], [-5.97, 4.44, 31.35], [-3.98, 5.02, 29.1], [-2.95, 2.2, 28.89], [1.14, 9.92, 27.16], [-5.97, 4.52, 27.05], [-4.92, 14.52, 48.64], [-12.03, 8.75, 48.69], [-10.0, 9.48, 46.75], [-8.98, 6.6, 46.71], [-4.92, 14.51, 44.3], [-12.04, 8.77, 44.3], [-10.01, 9.48, 42.22], [-8.99, 6.6, 42.22], [-4.92, 14.51, 40.03], [-12.04, 8.76, 40.03], [-10.01, 9.48, 37.84], [-8.99, 6.6, 37.84], [-4.92, 14.51, 35.65], [-12.04, 8.76, 35.65], [-10.01, 9.48, 33.46], [-8.99, 6.6, 33.46], [-4.95, 14.5, 31.34], [-12.06, 8.76, 31.24], [-10.11, 9.47, 28.83], [-8.94, 6.66, 28.95], [-5.22, 13.49, 26.04], [-11.99, 8.9, 26.69], [-0.85, 3.02, 48.64], [-1.86, 5.87, 48.69], [0.17, 6.6, 46.75], [1.19, 3.72, 46.71], [-0.85, 3.0, 44.3], [-1.87, 5.9, 44.3], [0.16, 6.6, 42.22], [1.18, 3.73, 42.22], [-0.85, 3.01, 40.03], [-1.87, 5.88, 40.03], [0.16, 6.6, 37.84], [1.18, 3.73, 37.84], [-0.85, 3.01, 35.65], [-1.87, 5.88, 35.65], [0.16, 6.6, 33.46], [1.18, 3.73, 33.46], [-0.81, 2.97, 31.35], [-1.86, 5.89, 31.34], [0.25, 6.55, 29.13], [1.18, 3.73, 29.14], [-0.77, 3.85, 26.12], [-2.03, 6.05, 27.15], [-6.95, 7.33, 48.64], [-7.96, 10.19, 48.69], [-5.93, 10.91, 46.75], [-4.91, 8.04, 46.71], [-6.95, 7.31, 44.3], [-7.98, 10.21, 44.3], [-5.94, 10.92, 42.22], [-4.92, 8.04, 42.22], [-6.96, 7.32, 40.03], [-7.97, 10.2, 40.03], [-5.94, 10.92, 37.84], [-4.92, 8.04, 37.84], [-6.96, 7.32, 35.65], [-7.97, 10.2, 35.65], [-5.94, 10.92, 33.46], [-4.92, 8.04, 33.46], [-7.07, 7.32, 31.31], [-7.99, 10.18, 31.31], [-5.96, 10.95, 29.16], [-4.94, 8.03, 29.1], [-6.92, 7.33, 27.12], [-7.87, 10.3, 27.01], [-8.99, 13.09, 48.64], [2.21, 7.31, 48.69], [4.24, 8.04, 46.75], [-6.95, 13.79, 46.71], [-8.98, 13.07, 44.3], [2.19, 7.34, 44.3], [4.23, 8.04, 42.22], [-6.96, 13.79, 42.22], [-8.99, 13.07, 40.03], [2.2, 7.32, 40.03], [4.23, 8.04, 37.84], [-6.96, 13.79, 37.84], [-8.99, 13.07, 35.65], [2.2, 7.32, 35.65], [4.23, 8.04, 33.46], [-6.96, 13.79, 33.46], [-8.98, 13.08, 31.27], [2.23, 7.34, 31.3], [4.39, 8.04, 28.73], [-6.96, 13.79, 29.12], [-9.0, 13.02, 27.28], [2.1, 7.23, 26.8], [-2.88, 8.77, 48.64], [-3.89, 11.63, 48.69], [-1.87, 12.35, 46.75], [-0.85, 9.47, 46.71], [-2.88, 8.75, 44.3], [-3.91, 11.65, 44.3], [-1.87, 12.36, 42.22], [-0.85, 9.48, 42.22], [-2.89, 8.76, 40.03], [-3.9, 11.64, 40.03], [-1.87, 12.36, 37.84], [-0.85, 9.48, 37.84], [-2.89, 8.76, 35.65], [-3.9, 11.64, 35.65], [-1.87, 12.36, 33.46], [-0.85, 9.48, 33.46], [-2.88, 8.73, 31.47], [-3.9, 11.65, 31.37], [-1.82, 12.47, 29.07], [-0.82, 9.48, 29.18], [-2.84, 8.73, 27.34], [-3.81, 11.41, 27.01]], "largest_force_eV_per_A": 0.058}, "notes_on_the_results": {"warnings": ["Spin–orbit coupling may close or invert PbSe's gap, so its edges may be out by a few tenths of an eV.", "The joined cell has rearranged, moving an atom of Pb in PbSe by 1.4 Å, and another search could end elsewhere.", "The crystals have begun to react or mix, and the values include that. These atoms have lost at least half of their shortest bonds to their own crystal, and are bonded to the other: 1 Pb of PbSe (from Se to O).", "The comparison with measurements had no search of the whole zone, and took every spin–orbit shift from r²SCAN, so it doesn't test how the edges of PbSe are found here."], "why_null": "Values of lattice_lengths_A and fit that aren't known to be sound are left out."}, "run_times": ["structure search with the learned potential PET-MAD and D3 (332 atoms): 1,443 s on 16 vCPUs (AMD EPYC).", "r²SCAN+rVV10 potentials and edges of a bulk crystal in our DFT code, 2 runs (2 to 40 atoms): 4 to 9 s each on 16 vCPUs (AMD EPYC).", "HSE06 band edges of a bulk crystal in our DFT code (40 atoms): 116 s on 60 vCPUs (AMD EPYC).", "HSE06 band edges of a bulk crystal in our DFT code (2 atoms): 6 s on 16 vCPUs (AMD EPYC).", "r²SCAN+rVV10 relaxation of a slab in our DFT code, 2 runs (332 atoms): 2,464 to 2,595 s each on 60 vCPUs (Intel Xeon).", "r²SCAN+rVV10 single point of a slab in our DFT code, 2 runs (332 atoms): 425 to 507 s each on 60 vCPUs (Intel Xeon).", "r²SCAN+rVV10 relaxation of a slab in our DFT code, 3 runs (132 to 200 atoms): 221 to 386 s each on 16 vCPUs (AMD EPYC, Intel Xeon).", "r²SCAN+rVV10 single point of a slab in our DFT code, 3 runs (132 to 200 atoms): 130 to 153 s each on 16 vCPUs (AMD EPYC, Intel Xeon).", "HSE06 band edges of Dy₂O₃, at listed points and over the zone, in our DFT code (40 atoms): 27 s on 16 vCPUs (AMD EPYC).", "HSE06 band edges of PbSe, at listed points and over the zone, in our DFT code (2 atoms): 9 s on 16 vCPUs (Intel Xeon).", "HSE06 band edges of PbSe over the zone, without and with spin–orbit coupling, each started from r²SCAN, in our DFT code (2 atoms): 41 s on 16 vCPUs (Intel Xeon)."]}